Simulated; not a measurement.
{"series": "Tensile strength of the Σ5 (310)[001] symmetric tilt boundary of NiAl (CsCl type) with guests, at 1.9 atoms per nm²", "what_changes": "the guest", "about": "These values are gathered from the members' own records, and the series may have further members that aren't given here. A pair of members is compared in the methods that have both. The methods disagree on it if two put it in opposite orders, each by more than any stated margin, and it's otherwise too close to tell if one is within that margin. Signs are counted likewise. A percentage is null where the mean size is within the margin. Agreement between methods doesn't show that they're right.", "quantities": [{"quantity": "the ideal tensile strength, in GPa", "methods_and_checks": ["Plane-wave PAW DFT in VASP 6.6.1 (our patched build, which its runs name), at 0 K, without vibrations or spin–orbit coupling. A periodic bicrystal is stretched along its boundaries' normal, with its width held at the bulk's and no shear strain, and its atoms are relaxed at each step. The strength is the highest normal stress on that path. r²SCAN, PBEsol and RPBE each have a path of their own, on their own lattice and with their own random shaking. The cell is too small for a crack or a dislocation to start locally, so this is an ideal strength, far above a real one. In our tests, other shaking and a finer k-mesh changed 15 strengths of six boundaries by a median 2%, but one by over 10% (Cu with Bi), and moved Cu's stresses before the peak by up to 9% of its strength, and Al's by about 5%. Merely rerunning an Ir boundary that rearranges changed its strength by up to 12%. Doubling the cell's narrow side lowered the strength of Mo's Σ5 (310) by 11%, and made the Σ3 (111) of Mo and W give way sooner too, but didn't change that of NiAl's Σ5 (310). A second code, our DFT code, with the unstretched cell's height and shear relaxed, gave seven r²SCAN strengths from 5% lower to 0.5% higher. Guests' effects on this strength in compounds have no lab check."], "members": [{"member": "B as an interstitial", "r²SCAN": 23.4, "PBEsol": 21.9, "RPBE": 19.3}, {"member": "Zr in place of Al", "note": "In r²SCAN, PBEsol and RPBE, the boundary with Zr left its starting form before its highest stress, as neighbours slid by over 1 Å, so that is a rearranged structure's.", "r²SCAN": 16.4, "PBEsol": 16.3, "RPBE": 13.9}, {"member": "Zr in place of Ni", "r²SCAN": 18.4, "PBEsol": 18.6, "RPBE": 15.8}], "agreement": {"margin": 1.2, "all methods": {"on_each_member's_sign": {"agree": 3, "disagree": 0}, "on_each_pair's_order": {"agree": 3, "disagree": 0}}, "PBEsol against r²SCAN": {"on_each_member's_sign": {"agree": 3, "disagree": 0}, "on_each_pair's_order": {"agree": 3, "disagree": 0}, "mean_difference": -0.467, "mean_absolute_difference_as_percent_of_the_mean_size": 3.1, "mean_absolute_difference_in_changes_between_members_as_percent_of_their_mean_size": 24.3}, "RPBE against r²SCAN": {"on_each_member's_sign": {"agree": 3, "disagree": 0}, "on_each_pair's_order": {"agree": 3, "disagree": 0}, "mean_difference": -3.07, "mean_absolute_difference_as_percent_of_the_mean_size": 15.8, "mean_absolute_difference_in_changes_between_members_as_percent_of_their_mean_size": 22.9}}}, {"quantity": "its change from that of the clean boundary, in per cent", "methods_and_checks": ["Plane-wave PAW DFT in VASP 6.6.1 (our patched build, which its runs name), at 0 K, without vibrations or spin–orbit coupling. A periodic bicrystal is stretched along its boundaries' normal, with its width held at the bulk's and no shear strain, and its atoms are relaxed at each step. The strength is the highest normal stress on that path. r²SCAN, PBEsol and RPBE each have a path of their own, on their own lattice and with their own random shaking. The cell is too small for a crack or a dislocation to start locally, so this is an ideal strength, far above a real one. In our tests, other shaking and a finer k-mesh changed 15 strengths of six boundaries by a median 2%, but one by over 10% (Cu with Bi), and moved Cu's stresses before the peak by up to 9% of its strength, and Al's by about 5%. Merely rerunning an Ir boundary that rearranges changed its strength by up to 12%. Doubling the cell's narrow side lowered the strength of Mo's Σ5 (310) by 11%, and made the Σ3 (111) of Mo and W give way sooner too, but didn't change that of NiAl's Σ5 (310). A second code, our DFT code, with the unstretched cell's height and shear relaxed, gave seven r²SCAN strengths from 5% lower to 0.5% higher. Guests' effects on this strength in compounds have no lab check."], "members": [{"member": "B as an interstitial", "r²SCAN": 10.4, "PBEsol": 3.6, "RPBE": 10.0}, {"member": "Zr in place of Al", "note": "In r²SCAN, PBEsol and RPBE, the boundary with Zr left its starting form before its highest stress, as neighbours slid by over 1 Å, so that is a rearranged structure's.", "r²SCAN": -22.4, "PBEsol": -22.7, "RPBE": -20.7}, {"member": "Zr in place of Ni", "r²SCAN": -13.3, "PBEsol": -12.2, "RPBE": -9.6}], "agreement": {"margin": 10.0, "all methods": {"on_each_member's_sign": {"agree": 1, "disagree": 0, "too_close_to_tell": 2}, "on_each_pair's_order": {"agree": 2, "disagree": 0, "too_close_to_tell": 1}}, "PBEsol against r²SCAN": {"on_each_member's_sign": {"agree": 2, "disagree": 0, "too_close_to_tell": 1}, "on_each_pair's_order": {"agree": 2, "disagree": 0, "too_close_to_tell": 1}, "mean_difference": -2.0, "mean_absolute_difference_as_percent_of_the_mean_size": 17.8, "mean_absolute_difference_in_changes_between_members_as_percent_of_their_mean_size": 24.1}, "RPBE against r²SCAN": {"on_each_member's_sign": {"agree": 1, "disagree": 0, "too_close_to_tell": 2}, "on_each_pair's_order": {"agree": 2, "disagree": 0, "too_close_to_tell": 1}, "mean_difference": 1.67, "mean_absolute_difference_as_percent_of_the_mean_size": 12.6, "mean_absolute_difference_in_changes_between_members_as_percent_of_their_mean_size": 12.5}}}]}